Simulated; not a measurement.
{"property": "segregation of a dopant, solute or vacancy to a planar fault", "host": "Ge", "host_structure": "hexagonal-diamond", "fault": "I3 (T2) stacking fault on (0 0 0 1)", "guest": "Tl on a site of Ge, at a charge of −1", "series": ["Guests on sites of Ge at the I3 (T2) stacking fault on (0 0 0 1) in hexagonal-diamond Ge"], "definition": "A segregation energy is that of the cell with the guest at a site, less that with it at the reference, 11.9 Å from the fault's middle. A negative one means that the fault binds the guest. The cell has a uniform background of opposite charge, and no free carriers. The record is for this charge alone, which needn't be the stable one.", "method": "r²SCAN in VASP 6.6.1, with plane waves and PAW, in a fixed periodic cell of 192 sites, in which the faults lie 26 Å apart and the guest 13.9 Å from its images. The learned potential PET-MAD, which knows no charge, relaxed 24 starts, with the guest or its neighbours pushed off each site. r²SCAN relaxed every atom, from each ideal site, shaken and without symmetry. It took the PAW files Ge and Tl_d, and our own optimiser moved the atoms. Any Bader charges are critic2's, on VASP's grid, and any moments are within the PAW spheres. The plane waves had a cutoff of 350 eV, with Gaussian smearing of 0.01 eV, and energies are taken to zero width. The k-mesh was 2×2×1, shifted off Γ. Each final structure was run with and without spin, unless it had closed shells and a gap of over 0.4 eV, and the lower state kept. HSE06 and PBEsol repeated the main sites as single points on r²SCAN's structures, at 350 and 350 eV. The structures were scaled by 1.004 for PBEsol, which brings the pure host to that functional's own volume. HSE06 began from r²SCAN's spin, at the one k-point (¼, ¼, ¼) and with a coarser grid for the orbitals, and its energies add r²SCAN's change from those to its own mesh and grid. There is no spin–orbit coupling, and no vibration or temperature. Neighbours are listed out to 2.99 Å, or to 1.22 times the nearest one's distance if that is more. The clean fault's and the perfect crystal's values are from smaller cells, with their own meshes and cutoffs. VASP's warning BRMIX is harmless where it comes from starting a charged cell with neutral atoms' densities.", "known_errors": "No segregation energy has been checked against a measurement. Wider or longer cells moved ten guests' energies by 0.003 eV (3%) on average, and at most by 0.019. A search with about three times the starts, and harder shakes, changed one of 32 cases drawn at random by over 0.01 eV: an interstitial H, by 0.08. None of those guests had a lone pair. Any checks and tests that are quoted were made in another program, our DFT code, on like cells. On 33 cases in semiconductors, the two programs' segregation energies differed on average by 0.005 eV (2%) in r²SCAN and 0.004 (2%) in HSE06, and at most by 0.04 of 1.5 eV.", "segregation_energy_on_the_site_nearest_the_fault's_middle_eV": {"r2SCAN": -0.006, "HSE06": -0.005, "PBEsol": -0.011}, "agreement": "A method is within 0.01 of zero, so the sign is unsure. They span 0.006, or 82% of their mean size.", "sites": [{"height_ang": -1.24, "segregation_energy_eV": {"r2SCAN": -0.006, "HSE06": -0.005, "PBEsol": -0.011}, "r2SCAN": {"without_the_guest": {"stacking": "hexagonal", "neighbours_ang": "3 Ge at 2.453, 1 Ge at 2.477"}, "neighbours_ang": "3 Ge at 2.581, 1 Ge at 2.596", "move_off_the_site_ang": 0.02, "bader_charge_e": 0.0, "gap_on_a_mesh_that_misses_the_band_edges_eV": 0.64}}, {"height_ang": -2.07, "segregation_energy_eV": {"r2SCAN": 0.037, "HSE06": 0.036, "PBEsol": 0.026}, "r2SCAN": {"without_the_guest": {"stacking": "cubic", "neighbours_ang": "4 Ge at 2.453"}, "neighbours_ang": "2 Ge at 2.579, 2 Ge at 2.582", "move_off_the_site_ang": 0.0, "bader_charge_e": 0.0, "gap_on_a_mesh_that_misses_the_band_edges_eV": 0.63}}, {"height_ang": -4.52, "segregation_energy_eV": {"r2SCAN": 0.039}, "r2SCAN": {"without_the_guest": {"stacking": "cubic", "neighbours_ang": "4 Ge at 2.453"}, "neighbours_ang": "4 Ge at 2.580", "move_off_the_site_ang": 0.0, "bader_charge_e": 0.0, "gap_on_a_mesh_that_misses_the_band_edges_eV": 0.6}}, {"height_ang": -5.35, "segregation_energy_eV": {"r2SCAN": 0.0}, "r2SCAN": {"without_the_guest": {"stacking": "hexagonal", "neighbours_ang": "3 Ge at 2.453, 1 Ge at 2.474"}, "neighbours_ang": "3 Ge at 2.580, 1 Ge at 2.593", "move_off_the_site_ang": 0.01, "bader_charge_e": 0.0, "gap_on_a_mesh_that_misses_the_band_edges_eV": 0.61}}, {"height_ang": -11.12, "segregation_energy_eV": {"r2SCAN": -0.004}, "r2SCAN": {"without_the_guest": {"stacking": "hexagonal", "neighbours_ang": "3 Ge at 2.454, 1 Ge at 2.472"}, "neighbours_ang": "3 Ge at 2.586, 1 Ge at 2.590", "move_off_the_site_ang": 0.01, "bader_charge_e": 0.0, "gap_on_a_mesh_that_misses_the_band_edges_eV": 0.55}}, {"height_ang": 11.95, "role": "the reference", "stands_at_eV": 0.0, "r2SCAN": {"without_the_guest": {"stacking": "hexagonal", "neighbours_ang": "3 Ge at 2.454, 1 Ge at 2.472"}, "neighbours_ang": "4 Ge at 2.586", "move_off_the_site_ang": 0.02, "bader_charge_e": 0.0, "gap_on_a_mesh_that_misses_the_band_edges_eV": 0.55}}], "clean_fault_r2SCAN": {"energy_mJ_per_m2": -93.2, "expansion_along_the_normal_ang": -0.052, "volume_for_each_site_ang3": 22.84}, "perfect_crystal_r2SCAN": {"space_group": "P6_3/mmc (194)", "unstrained_cell_to_which_the_indices_refer": {"a_ang": 4.0, "b_ang": 4.0, "c_ang": 6.608, "alpha": 90.0, "beta": 90.0, "gamma": 120.0}, "bulk_modulus_at_fixed_shape_and_sites_GPa": 74, "unstrained_gap_on_its_own_denser_mesh_eV": 0.1}, "structures_r2SCAN": {"about": "The atoms are those nearest the guest, in Å from it, with z along the fault's normal.", "cell_ang": [[11.999, -6.927, 0.0], [0.0, 13.855, 0.0], [0.0, 0.0, 26.379]], "at_a_height_of_-1.24_ang": ["Tl 0.000 0.000 0.000", "Ge -2.099 -1.211 -0.886", "Ge 0.000 2.424 -0.887", "Ge 2.099 -1.212 -0.887", "Ge -0.001 0.000 2.596", "Ge 4.034 -0.024 -0.036", "Ge 2.036 -3.482 -0.036", "Ge 1.996 3.507 -0.036", "Ge -1.998 3.505 -0.036", "Ge -2.040 -3.483 -0.036", "Ge -4.037 -0.024 -0.036", "Ge -2.005 -1.157 3.329", "Ge 2.003 -1.156 3.329", "Ge -0.001 2.314 3.329", "Ge 2.031 -1.174 -3.315", "Ge -0.002 2.347 -3.315", "Ge -2.035 -1.174 -3.314"], "at_the_reference": ["Tl 0.000 0.000 0.000", "Ge 2.102 1.215 -0.887", "Ge -0.003 -2.428 -0.887", "Ge -2.104 1.214 -0.886", "Ge -0.001 0.001 2.589", "Ge 1.996 -3.506 -0.029", "Ge 4.035 0.026 -0.029", "Ge 2.039 3.484 -0.029", "Ge -1.998 -3.507 -0.029", "Ge -2.039 3.483 -0.029", "Ge -4.037 0.026 -0.029", "Ge 2.001 1.157 3.334", "Ge -0.002 -2.312 3.334", "Ge -2.005 1.157 3.334", "Ge 2.029 1.173 -3.333", "Ge -0.002 -2.344 -3.334", "Ge -2.032 1.172 -3.333", "Ge -0.001 0.001 -4.106"]}, "run_times": ["r²SCAN relaxation of the perfect crystal, in VASP (4 atoms): 275 s on 16 vCPUs (AMD EPYC).", "r²SCAN relaxation of a fault, with single points of it and of the perfect crystal, in VASP (16 atoms): 257 s on 32 vCPUs (AMD EPYC).", "a search of a guest's sites and forms on the learned potential PET-MAD (192 atoms): 107 s on 16 vCPUs (AMD EPYC).", "r²SCAN runs of the wide cell without a guest, in VASP, 2 runs (192 atoms): 310 to 2,757 s each on 32 vCPUs (AMD EPYC, Intel Xeon).", "r²SCAN relaxation and single point of a guest at one site, in VASP, 6 runs (192 atoms): 985 to 2,268 s each on 32 vCPUs (AMD EPYC, Intel Xeon).", "HSE06 single points on r²SCAN's structures, in VASP, 3 runs (192 atoms): 2,610 to 3,332 s each on 32 vCPUs (AMD EPYC, Intel Xeon).", "PBEsol search for the perfect crystal's volume, in VASP (4 atoms): 21 s on 16 vCPUs (AMD EPYC).", "PBEsol single points on r²SCAN's structures, in VASP, 3 runs (192 atoms): 800 to 959 s each on 32 vCPUs (AMD EPYC, Intel Xeon)."]}